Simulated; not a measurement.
{"formula": "InTaTeO5(TeO3)", "space_group": "Pca2_1", "property": "band gap", "method": {"name": "HSE06, without phonons or spin–orbit coupling, but for the values that name the coupling", "program": "dft", "known_error": "In our tests on 25 oxides of early transition metals to which it gave 2 to 4 eV, HSE06 missed the measured gap, mostly an edge of absorption, by 0.4 eV on average, and was usually too wide."}, "notes": ["The change that spin–orbit coupling makes to the gap is from HSE06 made self-consistent with it."], "values": {"band_gap_eV": 3.89, "gap_type": "direct", "valence_top_at": "Γ", "conduction_bottom_at": "Γ", "least_direct_gap_eV": 3.89, "band_gap_with_spin_orbit_eV": 3.86, "least_direct_gap_with_spin_orbit_eV": 3.86}, "structure": {"cell": {"a": 7.605, "b": 10.909, "c": 7.695}, "sites": [["In", "4a", 0.0045, 0.0124, 0], ["Ta", "4a", 0.019, 0.5029, 0.4987], ["Te", "4a", 0.208, 0.7479, 0.1475], ["Te", "4a", 0.2353, 0.2157, 0.2422], ["O", "4a", 0.0175, 0.536, 0.2571], ["O", "4a", 0.0512, 0.1258, 0.7005], ["O", "4a", 0.0627, 0.0905, 0.2709], ["O", "4a", 0.0646, 0.6769, 0.9736], ["O", "4a", 0.0812, 0.673, 0.5634], ["O", "4a", 0.1882, 0.162, 0.989], ["O", "4a", 0.2427, 0.4517, 0.0077], ["O", "4a", 0.2487, 0.8962, 0.5171]], "relaxed_in": "r²SCAN", "starting_structure": "a guess, made by putting other elements into another crystal's structure, and relaxing or resizing it with learned potentials"}, "ground_state": {"method": "r²SCAN", "program": "dft", "energy_above_hull_meV_per_atom": 2, "band_gap_eV": 2.92, "band_gap_with_spin_orbit_eV": 2.88, "magnetic_order": "none"}, "run_times": {"this_property": ["HSE06 single point with band energies (48 atoms, 3×3×3 k-mesh, bands at 3 k-points): 2.1 min on 32 vCPUs (Intel Xeon).", "HSE06 single point (48 atoms, 8 k-points): 44 s on 16 vCPUs (Intel Xeon).", "HSE06+SOC single point (48 atoms, 8 k-points): 9.1 min on 32 vCPUs (Intel Xeon).", "Together these used 6.2 vCPU-hours."]}}